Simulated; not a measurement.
{"material": "P2₁/c LaVO₄(010) on I-42d CdGeAs₂(110)", "family": "junctions of semiconductors and insulators", "design": {"substrate": "CdGeAs2", "film": "LaVO4", "fit": 1}, "method": "One abrupt interface between two stoichiometric slabs in vacuum, at 0 K, with the film strained to the substrate. Indices are on the axes of each space group's standard setting. Each crystal was relaxed beforehand in r²SCAN+rVV10 in VASP. The learned potential PET-MAD ranked its faces and endings, and with D3 chose the arrangement, and but for magnetic metals and some other magnets set the film's thinning and inner displacements and each slab's far face, which DFT holds as they are. r²SCAN+rVV10 in our DFT code (PAW, 480 eV, dipole correction) relaxed up to 6 Å on each side of the interface, and the same atoms of each slab alone, for up to three pairs of endings. The values are those of the pair with the highest work of separation less the cost of its two cuts, which is the potential's less what the bare slabs gain in DFT. Band edges are those of the unstrained bulk crystals in HSE06, plus any spin–orbit shift from r²SCAN in VASP, lined up by the atoms' potentials in each slab's middle, and followed to the interface along any field there.", "check_against_measurements": {"summary": "The valence offsets were compared with published measurements on 103 pairs, whatever face was measured, and the conduction offsets on 40, many of them derived from measured gaps. They were 0.91 and 0.93 eV off (root mean square). Half of the valence offsets were within 0.38 eV, but 19 missed by over 1 eV, and the worst by 3.9 eV. Sorted afterwards, those with a face that is said to be made neutral by a partly filled plane, or with a warning of a field, did no better than predicting no change, and those with a gap of over 6 eV were about 1.2 eV off. The work and the dipole are unchecked. About a fifth of the library was added after this comparison: most of its magnets, ordered alloys and semimetals, every crystal of over 24 atoms, and those with Pr, Nd or a noble gas.", "properties": {"valence offset": {"bar": "missed, with a mean error in a change of 0.92 eV, against a bar of 0.35 and 1.76 for predicting no change", "least_change_taken_as_resolved": "0.95 eV"}, "conduction offset": {"bar": "missed, with a mean error in a change of 0.70 eV, against a bar of 0.35 and 1.42 for predicting no change", "least_change_taken_as_resolved": "0.95 eV"}}}, "known_limit": "Our DFT code often warns that a k-mesh, which is shifted off Γ, lacks the crystal's symmetry. For 107 bulk crystals with that warning, the HSE06 gaps were within 0.1 eV of VASP's. Its effect on the slabs is untested.", "warnings": ["Nothing tests how far the two crystals would react in time, or whether this interface could be grown. Other faces, endings or oxygen contents can give very different values."], "caution": "Some of these results are doubtful; see the notes after them.", "substrate": {"formula": "CdGeAs2", "space_group": "I-42d", "lattice_lengths_A": [5.96, 5.96, 11.266], "face": "(110)", "cells_in_the_ending": 1, "outer_planes_before_relaxing": "CdGeAs₂, CdGeAs₂ at 2.2 Å", "on_the_relaxed_bare_face": "each element's outermost atom lies at a depth of 0.0 Å for As, 0.9 Å for Cd and 1.0 Å for Ge", "hse06_gap_eV": 0.45, "r2scan_rvv10_gap_without_spin_orbit_coupling_eV": 0.15, "spin_orbit_coupling_included": true, "bare_ionisation_energy_eV": 5.09, "bare_electron_affinity_eV": 4.63}, "film": {"formula": "LaVO4", "space_group": "P2_1/c", "lattice_lengths_A": [6.707, 7.258, 8.361], "face": "(010)", "cells_in_the_ending": 1, "outer_planes_before_relaxing": "O, O at 0.8 Å, LaVO at 1.2 Å, O at 1.6 Å (the cut goes through a plane of O₂, and leaves it partly filled, with O)", "on_the_relaxed_bare_face": "each element's outermost atom lies at a depth of 0.0 Å for O, 0.9 Å for V and 0.9 Å for La", "note": "The lattice lengths are the unstrained crystal's, and the bare levels the strained film's.", "hse06_gap_eV": 5.12, "r2scan_rvv10_gap_without_spin_orbit_coupling_eV": 3.9, "spin_orbit_coupling_included": true, "bare_ionisation_energy_eV": 8.12, "bare_electron_affinity_eV": 3.01}, "fit": "1 cell of LaVO₄(010) on 1 of CdGeAs₂(110), with [100] along [1-11], in 47.5 Å² and 104 atoms; the film is strained by +5.0% and −0.5% in the plane and −0.9% along its normal", "values": {"valence_offset_eV": -4.02, "conduction_offset_eV": 0.65, "work_of_separation_J_per_m2": 0.74, "shortest_distance_across_A": 1.9, "interface_dipole_eV": -0.98, "alignment": "straddling (type I), with the lower conduction edge in CdGeAs₂ and the higher valence edge in CdGeAs₂"}, "standard_errors": {}, "definitions": {"valence_offset_eV": "The film's valence edge less the substrate's.", "conduction_offset_eV": "The film's conduction edge less the substrate's.", "work_of_separation_J_per_m2": "The energy to part the interface into two relaxed slabs, with the film still strained.", "shortest_distance_across_A": "The shortest distance between an atom of the substrate and one of the film.", "interface_dipole_eV": "How far joining raises the film's levels against the substrate's, from where a common vacuum level puts them."}, "search": ["the learned potential PET-MAD, with D3's dispersion, relaxed 32 placings, and has a work of separation of 0.78 J/m² for this one", "CdGeAs₂ ends, before relaxing and in one cell of its face, in CdGeAs₂, CdGeAs₂ at 2.2 Å", "LaVO₄ ends, before relaxing and in one cell of its face, in O, O at 0.8 Å, LaVO at 1.2 Å, O at 1.6 Å (the cut goes through a plane of O₂, and leaves it partly filled, with O)"], "other_endings": [], "bonding": "shortest distance across 1.90 Å (O–Ge, the film's atom first); contacts within 1.17 times their covalent radii and 0.7 Å of both atoms' shortest: O–Ge 2.1 per nm² at 1.90 Å, La–As 4.2 per nm² at 3.00–3.39 Å", "structure": {"cell_A": [[7.035, 0.0, 0.0], [-1.986, 6.749, 0.0], [0.0, 0.0, 53.76]], "symbols": "As Cd Ge As As Cd Ge As As Cd Ge As As Cd Ge As As Cd Ge As As Cd Ge As As Cd Ge As As Cd Ge As As Cd Ge As As Cd Ge As As Cd Ge As O O O La V O O V La O O O O O O La V O O V La O O O O O O La V O O V La O O O O O O La V O O V La O O O O O O La V O O V La O O O", "substrate_atoms": 44, "positions_from_the_learned_potential_A": [[2.6, 6.12, 6.6], [2.2, 3.68, 7.47], [6.55, 0.16, 7.53], [-0.2, 2.53, 7.02], [-0.9, 5.86, 9.02], [1.62, 6.72, 9.04], [6.01, 3.42, 9.13], [3.71, 2.6, 9.32], [0.17, 2.64, 11.14], [0.01, 0.01, 11.28], [2.5, 3.36, 11.28], [2.59, 5.81, 11.36], [3.58, 2.43, 13.25], [6.04, 3.37, 13.37], [3.52, 0.0, 13.37], [-0.79, 6.0, 13.49], [2.73, 6.0, 15.36], [2.52, 3.37, 15.48], [7.03, 0.0, 15.48], [0.06, 2.43, 15.6], [-0.93, 5.81, 17.47], [3.52, 0.0, 17.59], [6.04, 3.37, 17.59], [3.72, 2.63, 17.71], [0.21, 2.63, 19.57], [7.03, 0.0, 19.69], [2.52, 3.37, 19.69], [2.59, 5.81, 19.81], [3.58, 2.43, 21.68], [6.04, 3.37, 21.8], [3.52, 0.0, 21.8], [-0.79, 6.0, 21.92], [2.72, 6.03, 23.84], [2.54, 3.4, 23.89], [0.01, 0.0, 23.93], [0.1, 2.44, 23.94], [-0.89, 5.82, 25.93], [1.62, 6.67, 26.22], [6.02, 3.39, 25.87], [3.75, 2.55, 26.03], [0.2, 2.58, 27.75], [4.81, 6.63, 28.07], [2.45, 3.52, 27.82], [2.39, 5.8, 28.57], [4.73, 5.99, 47.16], [2.29, 0.5, 46.92], [2.71, 3.64, 46.08], [2.51, 6.12, 46.22], [-0.84, 6.19, 46.29], [0.22, 4.82, 46.03], [4.91, 1.71, 45.61], [3.83, 2.94, 45.01], [0.35, 2.7, 44.88], [0.62, 0.2, 44.82], [4.94, 4.11, 44.49], [2.65, 6.03, 43.84], [2.73, 2.45, 43.76], [0.43, 4.38, 43.12], [-0.09, 1.64, 42.69], [5.12, 5.78, 42.74], [1.49, 5.61, 42.63], [2.36, 0.07, 42.2], [4.92, 3.47, 41.79], [6.0, 2.23, 41.37], [2.59, 2.41, 41.31], [2.42, 5.01, 41.32], [4.89, 1.01, 40.93], [5.22, 5.93, 40.25], [0.15, 2.62, 40.17], [2.47, 0.78, 39.49], [2.95, 3.54, 39.1], [2.78, 6.13, 39.11], [-0.64, 6.32, 39.05], [0.44, 5.08, 38.63], [4.96, 1.7, 38.2], [3.87, 2.94, 37.77], [0.26, 2.76, 37.71], [0.42, 0.17, 37.73], [4.99, 4.16, 37.34], [2.67, 5.99, 36.65], [2.7, 2.55, 36.57], [0.38, 4.38, 35.89], [-0.11, 1.63, 35.5], [5.1, 5.79, 35.52], [1.49, 5.6, 35.45], [2.37, 0.09, 35.03], [4.9, 3.49, 34.58], [5.99, 2.24, 34.21], [2.59, 2.41, 34.15], [2.45, 5.01, 34.14], [4.89, 1.02, 33.75], [5.2, 6.0, 32.92], [0.2, 2.66, 33.07], [2.39, 0.86, 32.22], [3.05, 3.56, 31.91], [2.82, 6.11, 31.94], [-0.63, 6.36, 31.73], [0.55, 5.12, 31.43], [5.09, 1.64, 31.01], [4.05, 2.94, 30.64], [0.41, 2.83, 30.74], [0.49, 0.27, 30.41], [5.15, 4.11, 30.26], [2.81, 2.58, 29.4]], "relaxed_positions_A": [[2.6, 6.12, 6.6], [2.2, 3.68, 7.47], [6.55, 0.16, 7.53], [-0.2, 2.53, 7.02], [-0.9, 5.86, 9.02], [1.62, 6.72, 9.04], [6.01, 3.42, 9.13], [3.71, 2.6, 9.32], [0.17, 2.64, 11.14], [0.01, 0.01, 11.28], [2.5, 3.36, 11.28], [2.59, 5.81, 11.36], [3.58, 2.43, 13.25], [6.04, 3.37, 13.37], [3.52, 0.0, 13.37], [-0.79, 6.0, 13.49], [2.73, 6.0, 15.36], [2.52, 3.37, 15.48], [7.03, 0.0, 15.48], [0.06, 2.43, 15.6], [-0.93, 5.81, 17.47], [3.52, 0.0, 17.59], [6.04, 3.37, 17.59], [3.72, 2.63, 17.71], [0.21, 2.63, 19.57], [7.03, 0.0, 19.69], [2.52, 3.37, 19.69], [2.59, 5.81, 19.81], [3.58, 2.43, 21.68], [6.04, 3.37, 21.8], [3.52, 0.0, 21.8], [-0.79, 6.0, 21.92], [2.72, 6.03, 23.84], [2.53, 3.41, 23.88], [0.02, 0.0, 23.92], [0.1, 2.43, 23.95], [-0.89, 5.81, 25.91], [1.62, 6.68, 26.21], [6.02, 3.39, 25.88], [3.75, 2.56, 26.05], [0.19, 2.58, 27.77], [4.76, 6.64, 28.0], [2.44, 3.53, 27.82], [2.37, 5.79, 28.59], [4.73, 6.0, 47.19], [2.29, 0.51, 46.96], [2.71, 3.66, 46.12], [2.51, 6.13, 46.26], [-0.84, 6.2, 46.33], [0.21, 4.83, 46.06], [4.91, 1.73, 45.64], [3.83, 2.95, 45.04], [0.35, 2.72, 44.92], [0.61, 0.21, 44.85], [4.94, 4.12, 44.52], [2.65, 6.05, 43.87], [2.73, 2.46, 43.79], [0.43, 4.39, 43.16], [-0.1, 1.65, 42.72], [5.12, 5.8, 42.78], [1.49, 5.63, 42.67], [2.36, 0.08, 42.23], [4.92, 3.48, 41.83], [6.0, 2.24, 41.41], [2.58, 2.43, 41.34], [2.42, 5.02, 41.36], [4.89, 1.02, 40.97], [5.22, 5.94, 40.28], [0.15, 2.63, 40.21], [2.47, 0.8, 39.52], [2.95, 3.55, 39.13], [2.78, 6.15, 39.15], [-0.64, 6.33, 39.08], [0.44, 5.09, 38.66], [4.95, 1.72, 38.23], [3.87, 2.96, 37.81], [0.25, 2.77, 37.74], [0.42, 0.18, 37.76], [4.99, 4.17, 37.37], [2.66, 6.01, 36.68], [2.69, 2.57, 36.61], [0.37, 4.4, 35.92], [-0.11, 1.64, 35.54], [5.1, 5.8, 35.55], [1.49, 5.62, 35.48], [2.37, 0.11, 35.07], [4.88, 3.5, 34.64], [5.98, 2.25, 34.24], [2.59, 2.42, 34.15], [2.43, 5.03, 34.17], [4.9, 1.03, 33.78], [5.21, 6.01, 33.0], [0.18, 2.66, 33.1], [2.41, 0.86, 32.28], [3.02, 3.57, 31.95], [2.83, 6.12, 31.93], [-0.63, 6.37, 31.79], [0.54, 5.13, 31.46], [5.1, 1.66, 31.07], [4.03, 2.94, 30.67], [0.37, 2.84, 30.75], [0.48, 0.27, 30.5], [5.13, 4.12, 30.29], [2.85, 2.57, 29.42]], "largest_force_eV_per_A": 0.061}, "notes_on_the_results": {"warnings": ["LaVO₄'s bare levels, and so the dipole, are those of its partly filled plane, and may be far from a real surface's. So may the line-up, where the crystals hardly bond."]}, "run_times": ["structure search with the learned potential PET-MAD and D3 (104 atoms): 283 s on 16 vCPUs (AMD EPYC).", "r²SCAN+rVV10 potentials and edges of a bulk crystal in our DFT code, 2 runs (8 to 24 atoms): 8 to 20 s each on 16 vCPUs (AMD EPYC).", "HSE06 band edges of a bulk crystal in our DFT code (8 atoms): 21 s on 16 vCPUs (AMD EPYC).", "HSE06 band edges of a bulk crystal in our DFT code (24 atoms): 9 s on 60 vCPUs (AMD EPYC).", "r²SCAN+rVV10 relaxation of a slab in our DFT code, 3 runs (44 to 104 atoms): 111 to 684 s each on 16 vCPUs (AMD EPYC).", "r²SCAN+rVV10 single point of a slab in our DFT code, 3 runs (44 to 104 atoms): 53 to 179 s each on 16 vCPUs (AMD EPYC, Intel Xeon)."]}